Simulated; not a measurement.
{"series": "Diffusion of Mo along interfaces of Ir (fcc)", "what_changes": "the liner or cap", "about": "These values are gathered from the members' own records, and the series may have further members that aren't given here. A pair of members is compared in the methods that have both. The methods disagree on it if two put it in opposite orders, each by more than any stated margin, and it's otherwise too close to tell if one is within that margin. Signs are counted likewise. A percentage is null where the mean size is within the margin. Agreement between methods doesn't show that they're right.", "quantities": [{"quantity": "activation energy in the easiest direction, in eV", "methods_and_checks": ["r²SCAN forms and saddles in the DFT code, from a learned potential's search, with the other methods as single points on those structures, scaled to their own lattices. They're at 0 K, with one defect in a small periodic cell. Each activation energy counts from the lowest state in its own cell, so an interface that binds the mover can have a higher one than the crystal and still carry more. H, B, C, N and O were made to travel only as interstitials. Guests weren't tried inside the liner or cap. This sort missed its lab check, of activation energies along wires' interfaces. Differences between liners or caps were off by 0.39 eV, or 128% of their measured size. Real liners and caps are often amorphous, and ours are crystals."], "members": [{"member": "coincidence interface of Ir(111) with N-terminated TiN(111)", "r²SCAN": 2.5, "PBEsol": 2.82, "RPBE": 2.3}, {"member": "coincidence interface of Ir(111) with O-terminated α-quartz SiO2(0001)", "note": "For Mo as an interstitial, or on a site beside an interstitial Ir atom, at the interface: at its highest point in either direction the two sides have sheared by 0.4 Å, which one defect couldn't do to a wide interface, so that barrier may depend on the cell's width. For Mo as an interstitial, or on a site beside an interstitial Ir atom, at the interface: the host can rebuild around it into a structure that is 0.21 eV lower in r²SCAN, at the relaxations' settings. That was set aside, so its forms here are only metastable, and a route through rebuilt ones might have a lower top.", "r²SCAN": 2.41, "PBEsol": 2.49, "RPBE": 2.67}, {"member": "coincidence interface of Ir(111) with Si-terminated 3C-SiC(111)", "r²SCAN": 4.18, "PBEsol": 4.54, "RPBE": 3.96}, {"member": "coincidence interface of Ir(111) with Ta-terminated WC-type TaN(0001)", "note": "For Mo in place of Ir, with one Ir vacancy, at the interface: the host can rebuild around it into a structure that is 1.27 eV lower in r²SCAN, at the relaxations' settings. That was set aside, so its forms here are only metastable, and a route through rebuilt ones might have a lower top.", "r²SCAN": 4.16, "PBEsol": 4.48, "RPBE": 3.91}, {"member": "coincidence interface of Ir(111) with Ti-terminated TiN(111)", "note": "For Mo in place of Ir, with one Ir vacancy, at the interface: the host can rebuild around it into a structure that is 0.81 eV lower in r²SCAN, at the relaxations' settings. That was set aside, so its forms here are only metastable, and a route through rebuilt ones might have a lower top.", "r²SCAN": 4.13, "PBEsol": 4.48, "RPBE": 3.92}, {"member": "coincidence interface of Ir(111) with β-Si3N4(0001)", "r²SCAN": 3.81, "PBEsol": 4.01, "RPBE": 3.52}], "agreement": {"margin": 0.05, "all methods": {"on_each_member's_sign": {"agree": 6, "disagree": 0}, "on_each_pair's_order": {"agree": 11, "disagree": 1, "too_close_to_tell": 3}}, "PBEsol against r²SCAN": {"on_each_member's_sign": {"agree": 6, "disagree": 0}, "on_each_pair's_order": {"agree": 12, "disagree": 0, "too_close_to_tell": 3}, "mean_difference": 0.272, "mean_absolute_difference_as_percent_of_the_mean_size": 7.7, "mean_absolute_difference_in_changes_between_members_as_percent_of_their_mean_size": 13.1}, "RPBE against r²SCAN": {"on_each_member's_sign": {"agree": 6, "disagree": 0}, "on_each_pair's_order": {"agree": 11, "disagree": 1, "too_close_to_tell": 3}, "mean_difference": -0.152, "mean_absolute_difference_as_percent_of_the_mean_size": 6.7, "mean_absolute_difference_in_changes_between_members_as_percent_of_their_mean_size": 20.6}}}, {"quantity": "segregation energy of the lowest state, in eV (negative where it's bound)", "methods_and_checks": ["r²SCAN forms and saddles in the DFT code, from a learned potential's search, with the other methods as single points on those structures, scaled to their own lattices. They're at 0 K, with one defect in a small periodic cell. Each activation energy counts from the lowest state in its own cell, so an interface that binds the mover can have a higher one than the crystal and still carry more. H, B, C, N and O were made to travel only as interstitials. Guests weren't tried inside the liner or cap. This sort missed its lab check, of activation energies along wires' interfaces. Differences between liners or caps were off by 0.39 eV, or 128% of their measured size. Real liners and caps are often amorphous, and ours are crystals."], "members": [{"member": "coincidence interface of Ir(111) with N-terminated TiN(111)", "r²SCAN": -0.65, "RPBE": -0.47}, {"member": "coincidence interface of Ir(111) with O-terminated α-quartz SiO2(0001)", "note": "For Mo as an interstitial, or on a site beside an interstitial Ir atom, at the interface: at its highest point in either direction the two sides have sheared by 0.4 Å, which one defect couldn't do to a wide interface, so that barrier may depend on the cell's width. For Mo as an interstitial, or on a site beside an interstitial Ir atom, at the interface: the host can rebuild around it into a structure that is 0.21 eV lower in r²SCAN, at the relaxations' settings. That was set aside, so its forms here are only metastable, and a route through rebuilt ones might have a lower top.", "r²SCAN": -1.23, "PBEsol": -1.2}, {"member": "coincidence interface of Ir(111) with Si-terminated 3C-SiC(111)", "r²SCAN": -0.04, "PBEsol": -0.06, "RPBE": -0.05}, {"member": "coincidence interface of Ir(111) with Ta-terminated WC-type TaN(0001)", "note": "For Mo in place of Ir, with one Ir vacancy, at the interface: the host can rebuild around it into a structure that is 1.27 eV lower in r²SCAN, at the relaxations' settings. That was set aside, so its forms here are only metastable, and a route through rebuilt ones might have a lower top.", "r²SCAN": 0.14, "PBEsol": 0.12, "RPBE": 0.13}, {"member": "coincidence interface of Ir(111) with Ti-terminated TiN(111)", "note": "For Mo in place of Ir, with one Ir vacancy, at the interface: the host can rebuild around it into a structure that is 0.81 eV lower in r²SCAN, at the relaxations' settings. That was set aside, so its forms here are only metastable, and a route through rebuilt ones might have a lower top.", "r²SCAN": 0.22, "PBEsol": 0.17, "RPBE": 0.19}, {"member": "coincidence interface of Ir(111) with β-Si3N4(0001)", "r²SCAN": -0.34, "PBEsol": -0.29, "RPBE": -0.3}]}, {"quantity": "activation energy in the easiest direction less the perfect crystal's, in eV", "methods_and_checks": ["r²SCAN forms and saddles in the DFT code, from a learned potential's search, with the other methods as single points on those structures, scaled to their own lattices. They're at 0 K, with one defect in a small periodic cell. Each activation energy counts from the lowest state in its own cell, so an interface that binds the mover can have a higher one than the crystal and still carry more. H, B, C, N and O were made to travel only as interstitials. Guests weren't tried inside the liner or cap. This sort missed its lab check, of activation energies along wires' interfaces. Differences between liners or caps were off by 0.39 eV, or 128% of their measured size. Real liners and caps are often amorphous, and ours are crystals."], "members": [{"member": "coincidence interface of Ir(111) with N-terminated TiN(111)", "r²SCAN": -2.13, "PBEsol": -2.15, "RPBE": -2.08}, {"member": "coincidence interface of Ir(111) with O-terminated α-quartz SiO2(0001)", "note": "For Mo as an interstitial, or on a site beside an interstitial Ir atom, at the interface: at its highest point in either direction the two sides have sheared by 0.4 Å, which one defect couldn't do to a wide interface, so that barrier may depend on the cell's width. For Mo as an interstitial, or on a site beside an interstitial Ir atom, at the interface: the host can rebuild around it into a structure that is 0.21 eV lower in r²SCAN, at the relaxations' settings. That was set aside, so its forms here are only metastable, and a route through rebuilt ones might have a lower top.", "r²SCAN": -2.22, "PBEsol": -2.47, "RPBE": -1.71}, {"member": "coincidence interface of Ir(111) with Si-terminated 3C-SiC(111)", "r²SCAN": -0.45, "PBEsol": -0.42, "RPBE": -0.42}, {"member": "coincidence interface of Ir(111) with Ta-terminated WC-type TaN(0001)", "note": "For Mo in place of Ir, with one Ir vacancy, at the interface: the host can rebuild around it into a structure that is 1.27 eV lower in r²SCAN, at the relaxations' settings. That was set aside, so its forms here are only metastable, and a route through rebuilt ones might have a lower top.", "r²SCAN": -0.47, "PBEsol": -0.49, "RPBE": -0.46}, {"member": "coincidence interface of Ir(111) with Ti-terminated TiN(111)", "note": "For Mo in place of Ir, with one Ir vacancy, at the interface: the host can rebuild around it into a structure that is 0.81 eV lower in r²SCAN, at the relaxations' settings. That was set aside, so its forms here are only metastable, and a route through rebuilt ones might have a lower top.", "r²SCAN": -0.5, "PBEsol": -0.48, "RPBE": -0.46}, {"member": "coincidence interface of Ir(111) with β-Si3N4(0001)", "r²SCAN": -0.82, "PBEsol": -0.95, "RPBE": -0.85}], "agreement": {"margin": 0.05, "all methods": {"on_each_member's_sign": {"agree": 6, "disagree": 0}, "on_each_pair's_order": {"agree": 11, "disagree": 1, "too_close_to_tell": 3}}, "PBEsol against r²SCAN": {"on_each_member's_sign": {"agree": 6, "disagree": 0}, "on_each_pair's_order": {"agree": 12, "disagree": 0, "too_close_to_tell": 3}, "mean_difference": -0.0617, "mean_absolute_difference_as_percent_of_the_mean_size": 7.1, "mean_absolute_difference_in_changes_between_members_as_percent_of_their_mean_size": 13.1}, "RPBE against r²SCAN": {"on_each_member's_sign": {"agree": 6, "disagree": 0}, "on_each_pair's_order": {"agree": 11, "disagree": 1, "too_close_to_tell": 3}, "mean_difference": 0.102, "mean_absolute_difference_as_percent_of_the_mean_size": 10.2, "mean_absolute_difference_in_changes_between_members_as_percent_of_their_mean_size": 20.0}}}, {"quantity": "activation energy of that mover's dilute flux in the easiest direction less the perfect crystal's, in eV (with the segregation energy counted)", "methods_and_checks": ["r²SCAN forms and saddles in the DFT code, from a learned potential's search, with the other methods as single points on those structures, scaled to their own lattices. They're at 0 K, with one defect in a small periodic cell. Each activation energy counts from the lowest state in its own cell, so an interface that binds the mover can have a higher one than the crystal and still carry more. H, B, C, N and O were made to travel only as interstitials. Guests weren't tried inside the liner or cap. This sort missed its lab check, of activation energies along wires' interfaces. Differences between liners or caps were off by 0.39 eV, or 128% of their measured size. Real liners and caps are often amorphous, and ours are crystals."], "members": [{"member": "coincidence interface of Ir(111) with N-terminated TiN(111)", "r²SCAN": -2.77, "PBEsol": -3.29, "RPBE": -2.55}, {"member": "coincidence interface of Ir(111) with O-terminated α-quartz SiO2(0001)", "note": "For Mo as an interstitial, or on a site beside an interstitial Ir atom, at the interface: at its highest point in either direction the two sides have sheared by 0.4 Å, which one defect couldn't do to a wide interface, so that barrier may depend on the cell's width. For Mo as an interstitial, or on a site beside an interstitial Ir atom, at the interface: the host can rebuild around it into a structure that is 0.21 eV lower in r²SCAN, at the relaxations' settings. That was set aside, so its forms here are only metastable, and a route through rebuilt ones might have a lower top.", "r²SCAN": -3.45, "PBEsol": -3.67, "RPBE": -2.86}, {"member": "coincidence interface of Ir(111) with Si-terminated 3C-SiC(111)", "r²SCAN": -0.49, "PBEsol": -0.47, "RPBE": -0.47}, {"member": "coincidence interface of Ir(111) with Ta-terminated WC-type TaN(0001)", "note": "For Mo in place of Ir, with one Ir vacancy, at the interface: the host can rebuild around it into a structure that is 1.27 eV lower in r²SCAN, at the relaxations' settings. That was set aside, so its forms here are only metastable, and a route through rebuilt ones might have a lower top.", "r²SCAN": -0.33, "PBEsol": -0.36, "RPBE": -0.33}, {"member": "coincidence interface of Ir(111) with Ti-terminated TiN(111)", "note": "For Mo in place of Ir, with one Ir vacancy, at the interface: the host can rebuild around it into a structure that is 0.81 eV lower in r²SCAN, at the relaxations' settings. That was set aside, so its forms here are only metastable, and a route through rebuilt ones might have a lower top.", "r²SCAN": -0.27, "PBEsol": -0.31, "RPBE": -0.27}, {"member": "coincidence interface of Ir(111) with β-Si3N4(0001)", "r²SCAN": -1.16, "PBEsol": -1.24}]}]}